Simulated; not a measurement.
{"film": "amorphous In–Ga oxide (In:Ga = 1:5)", "defect": "one added O", "series": "Added O atoms in amorphous In–Ga oxide (In:Ga = 1:5), from site to site", "method": "Plane-wave PAW DFT in our DFT code, at the one k-point (¼, ¼, ¼) and at the film's own fixed lattice. r²SCAN found the structures, with the middle of a smooth cutoff at 330 eV in the searches and then at 540 eV. HSE06, DD-PBE0 and HISS are single points at those structures, at 510 eV. DD-PBE0 has 1/ε∞ = 0.298 of exact exchange, by the film's calculated ε∞, and HISS is a double range-separated hybrid. An even number of electrons was relaxed without spin, and then tested for a lower magnetic state in r²SCAN, but in the hybrids only at a peroxide's saddles with a narrow gap. \"HSE06, relaxed\" is no single point, but has each structure converged again in HSE06. At each charge DFT relaxed starting structures about the site. Where a first round of those gave a form of the wanted sort, with an even number of electrons, a learned potential proposed more. The lowest form of that sort was taken, which needn't be the lowest in the cell. Where hops were searched, it then settled, step by step, into any lower minimum that it reaches with its charge kept, either over less than 0.2 eV or, if that minimum is no hop away, by a way no higher than its lowest hop. The film wasn't annealed about it. At −2 the added O is an oxide ion like the rest, and is taken to be the one that is left over when all O are matched to the perfect film's sites by the least movement. At 0 two O are bonded, as a peroxide. The first starts lay within about 3.5 Å of the chosen O, and were followed wherever they relaxed to. The charge −1, which has one hole within 4.2 Å of the added O, was searched from their forms. A single hole counts as trapped if two atoms have at least 0.45 of its spin in r²SCAN, by Hirshfeld's moments. r²SCAN tends to spread a hole, and to distort the film too little about it. It may find none where a hybrid would, and the hybrids' single points may bind one too weakly. That, or a missed form, would make the correlation energy U too low. So a hole was also relaxed in HSE06 directly, with the metals pushed back from one O near the defect, and the spin set there. It began from r²SCAN's lowest minimum, or from the form with no hole, and r²SCAN's starts may include its result. In \"HSE06, relaxed\", levels and comparisons between sites take the lower of the two forms, unless that hole went over 4.2 Å away. Where it's over 0.1 eV the lower, those comparisons leave out the other methods' values that involve this charge, as a film's means always do. They leave out those values in every method where HSE06's hole didn't stay at the defect, and r²SCAN's lies over 0.2 eV above one that spread or went elsewhere. A hop moves the defect by over 1.5 Å, or changes which anions are bonded to each other. It keeps its charge all the way, and in r²SCAN has a barrier back of at least 0.15 eV. Ways on which the charge leaves for a band weren't aimed at, and don't count. An oxide ion often moves by pushing on the next, so any O within 3 Å of it may make that move. But where the spare's own place moves no more than 1.5 Å, it's called a rearrangement, and isn't ranked among the ion's hops. A peroxide's paths were searched without spin, so a lower one on which its two holes part would be missed. A hop's barrier is r²SCAN's highest saddle over the start, with no zero-point energy or correction for images. Where it has several, those within 0.1 eV of that one were tested too, and some lower ones, as where its prefactor is large. So was every saddle at which a peroxide's bond is over 1.6 Å long, or shared with a third O, as the hybrids raise those. Its rate adds the waiting time over any of them that lengthens the wait by a quarter or more in some method. An untested one may still be the slowest. A rate is along that one way, and counts no time in any minimum but the start. A hop's end may fall further. A single hop may be undone, so these aren't the activation energies of diffusion. Climbing-image nudged elastic bands (NEBs) ran towards the likeliest neighbouring minima. A saddle was sought at each hump, and any that converged was relaxed down both sides, until saddles, or NEBs with no hump, joined the two ends, or a few rounds had run. The lowest hops found are given, with each sort of end in turn. Rates are from harmonic transition-state theory with quantum modes and no thermal expansion, times Skodje and Truhlar's tunnelling factor for a parabolic barrier. A prefactor is one saddle's rate divided by exp(−barrier/kT), so it includes the zero-point energy, which the barrier leaves out. Every method's rate has r²SCAN's prefactor, in which any other mode within 15 cm⁻¹ of zero counts as 15. The modes are the whole cell's, at the lower cutoff. Structures and charges are r²SCAN's. A way that was still unjoined after a few rounds of NEBs was dropped, unless those put it under every joined hop, in which case more were run. In, Ga and Zn count as bonded to O, F or N within 2.65, 2.35 and 2.5 Å, and to Cl within 0.35 more. Two anions are bonded within 2.1 Å, or 2.3 with Cl. A metal's count of O leaves out an added O₂. Its bond to O is broken or made if it passes that length by 0.15 Å on both sides.", "film's_making": "The film is modelled by 8 cubic, periodic and stoichiometric cells of 180 atoms, with no surface and no hydrogen of their own. A learned potential cooled each from a melt, at 10 K/ps from 1,900 to 700 K, at no pressure. r²SCAN relaxed the cells to zero pressure, though a cube keeps a shear stress of about 1 GPa, and aged them: it put a vacancy (neutral, and +2) or a proton at each O, or a hydride beside each metal atom, relaxed, undid that and relaxed again, and kept any form that was over 0.04 eV lower with no O–O or metal–metal bond. A wider search can still find lower ones. A sputtered or ALD film isn't made so, and its structure may differ.", "known_errors": "At 14 sites of seven such defects in two compositions, r²SCAN's search was repeated with about twice the starts and paths. Two, of F and Cl in an O's place, found lower starts and hadn't ended. Of the others' 14 lowest barriers, eight stayed within 0.05 eV, and six fell, by 3 to 23%, so a lower hop is often missed. Converged again in cells four times as large, in r²SCAN at the lower cutoff, 13 barriers moved by 0.06 eV (root mean square; 4% of their mean), and one of them by about 20%. Another, which moves 26 atoms, didn't converge there. At the same structures, 94 r²SCAN barriers, none of them O₂'s, differed in VASP by 0.05 eV (root mean square; 4% of their mean), and the oxide ion's by 9%. Against the RPA at the same structures, 131 barriers of F, Cl, N₂ and the oxide ion differed by 8% in r²SCAN, 4% in HSE06, 5% in DD-PBE0 and 14% in HISS (root mean squares, over their mean of 1.3 eV). But 31 of a peroxide were on average 5% under the RPA's in r²SCAN, and 28% over it in HSE06, 33% in DD-PBE0 and 55% in HISS. These defects' prefactors weren't tested, and nor was the harmonic approximation.", "lab_check": "We know of no measured barrier or rate that is surely this defect's, so these values are unchecked.", "cell": {"atoms": "In12 Ga60 O108", "side_Å": 12.94, "film's_density_g/cm³": 5.5}, "site": "cell 7, site 94, an O that was chosen at random, apart from its cell's others", "charges": [{"charge": "−2", "start": {"it_is": "an oxide ion", "its_anions": [{"atom": "O", "its_metals_(and_how_many_O_each_has)": "Ga at 1.87 Å (4 O), In at 2.12 Å (5 O), In at 2.18 Å (6 O)", "Bader_charge_e": -1.29}]}, "other_charges'_lowest_forms,_with_electrons_at_the_conduction_edge": {"0": {"away_Å": 5.9, "over_this_start,_with_that_move_but_no_barrier_eV": {"r²SCAN": 2.74, "HSE06": 3.12, "DD-PBE0": 4.12, "HISS": 4.01, "HSE06, relaxed": 3.19}}, "−1": {"away_Å": 0.1, "over_this_start,_with_that_move_but_no_barrier_eV": {"r²SCAN": 1.38, "HSE06": 1.74, "DD-PBE0": 2.24, "HISS": 2.2, "HSE06, relaxed": 1.79}}}, "search": "22 relaxations at neighbouring places, 22 NEBs and 24 saddles, some of which may be the same", "hops": [{"hop": "the spare oxide ion moves on", "the_spare's_place_moves,_whichever_O_takes_it,_by_Å": 5.37, "saddles_on_the_way": 1, "film's_change": {"furthest_move": "O by 2.06 Å", "move_over_0.5_Å": "5 O", "bonds_broken": "1 In–O and 2 Ga–O", "bonds_made": "2 Ga–O"}, "saddle": {"its_unstable_mode_moves_most": "O", "moving_O's_metals": "Ga at 1.92 Å (5 O), In at 2.02 Å (6 O), Ga at 2.16 Å (6 O), Ga at 2.33 Å (5 O)", "atoms_within_3.5_Å_of_the_moving_O_xyz": "O 0.00 0.00 0.00; Ga -1.85 0.44 -0.27; In 1.08 -0.21 1.69; Ga 0.92 -1.57 -1.18; Ga 0.51 2.27 -0.09; O -0.88 1.88 -1.29; O 2.38 -1.14 -0.04; O -2.20 -1.45 -0.16; O 1.42 0.05 -2.27; O -0.24 -1.70 2.37; Ga -0.10 1.04 -2.80; O 2.02 1.91 1.16; O -2.60 0.98 1.40; Ga -1.73 -2.28 1.39; O 0.24 1.20 3.03; O -0.40 -2.18 -2.44; O 0.58 -3.34 -0.31", "imaginary_wavenumber_cm⁻¹": 142}, "end": {"it_is": "an oxide ion", "its_anions": [{"atom": "O", "its_metals_(and_how_many_O_each_has)": "Ga at 1.83 Å (4 O), Ga at 1.96 Å (5 O), Ga at 1.99 Å (5 O)", "Bader_charge_e": -1.31}]}, "end_over_the_start_eV": {"r²SCAN": 0.82, "HSE06": 0.83, "DD-PBE0": 0.87, "HISS": 0.95, "HSE06, relaxed": 0.82}, "barrier_eV": {"r²SCAN": 1.03, "HSE06": 1.11, "DD-PBE0": 1.18, "HISS": 1.35, "HSE06, relaxed": 1.11}, "barrier's_range_across_methods": {"eV": 0.32, "percent_of_their_mean": 27}, "zero-point_change_eV": -0.06, "rates": {"100 °C": {"prefactor_THz": 29.0, "log10_of_the_rate_per_second": {"r²SCAN": -0.5, "HSE06": -1.6, "DD-PBE0": -2.5, "HISS": -4.7, "HSE06, relaxed": -1.5}, "range_in_decades": 4.3}, "250 °C": {"prefactor_THz": 22.0, "log10_of_the_rate_per_second": {"r²SCAN": 3.4, "HSE06": 2.6, "DD-PBE0": 1.9, "HISS": 0.4, "HSE06, relaxed": 2.7}, "range_in_decades": 3.1}, "400 °C": {"prefactor_THz": 20.0, "log10_of_the_rate_per_second": {"r²SCAN": 5.6, "HSE06": 5.0, "DD-PBE0": 4.4, "HISS": 3.2, "HSE06, relaxed": 5.0}, "range_in_decades": 2.4}}}, {"hop": "the spare oxide ion moves on", "the_spare's_place_moves,_whichever_O_takes_it,_by_Å": 3.25, "saddles_on_the_way": 3, "film's_change": {"furthest_move": "O by 3.25 Å", "move_over_0.5_Å": "4 O and 1 Ga", "bonds_broken": "2 In–O and 2 Ga–O", "bonds_made": "4 Ga–O"}, "saddle": {"its_unstable_mode_moves_most": "O", "moving_O's_metals": "Ga at 1.94 Å (5 O), Ga at 2.01 Å (5 O), Ga at 2.13 Å (5 O)", "atoms_within_3.5_Å_of_the_moving_O_xyz": "O 0.00 0.00 0.00; Ga 1.51 0.08 -1.21; Ga -0.02 1.96 0.41; Ga 0.13 -0.47 2.07; O 1.18 1.89 -1.09; O -0.54 1.27 2.09; O 2.39 -1.20 -0.18; O -2.80 -0.32 0.39; In -2.37 -0.29 -1.56; O -0.78 -2.07 1.81; O 1.98 -0.70 2.38; O -1.06 -1.03 -2.97; O 1.41 -0.39 -3.02; O -1.21 3.15 -0.45; Ga 3.35 -0.13 0.99", "imaginary_wavenumber_cm⁻¹": 95}, "end": {"it_is": "an oxide ion", "its_anions": [{"atom": "O", "its_metals_(and_how_many_O_each_has)": "Ga at 1.87 Å (5 O), Ga at 1.91 Å (6 O), Ga at 1.92 Å (5 O)", "Bader_charge_e": -1.34}]}, "end_over_the_start_eV": {"r²SCAN": 0.97, "HSE06": 1.02, "DD-PBE0": 1.05, "HISS": 1.16, "HSE06, relaxed": 1.01}, "barrier_eV": {"r²SCAN": 1.4, "HSE06": 1.43, "DD-PBE0": 1.46, "HISS": 1.57, "HSE06, relaxed": 1.41}, "barrier's_range_across_methods": {"eV": 0.17, "percent_of_their_mean": 12}, "zero-point_change_eV": -0.04, "other_saddles_that_slow_it": [{"over_r²SCAN's_highest_eV": {"r²SCAN": -0.01, "HSE06": -0.07, "DD-PBE0": -0.1, "HISS": -0.15}, "imaginary_wavenumber_cm⁻¹": 30, "zero-point_change_eV": -0.01, "prefactor_THz": {"100 °C": 3.4, "250 °C": 3.5, "400 °C": 3.5}}], "rates": {"100 °C": {"prefactor_THz": 67.0, "log10_of_the_rate_per_second": {"r²SCAN": -6.3, "HSE06": -6.0, "DD-PBE0": -6.2, "HISS": -7.4, "HSE06, relaxed": -5.7}, "range_in_decades": 1.7}, "250 °C": {"prefactor_THz": 59.0, "log10_of_the_rate_per_second": {"r²SCAN": -0.9, "HSE06": -0.6, "DD-PBE0": -0.8, "HISS": -1.5, "HSE06, relaxed": -0.5}, "range_in_decades": 1.1}, "400 °C": {"prefactor_THz": 57.0, "log10_of_the_rate_per_second": {"r²SCAN": 2.1, "HSE06": 2.3, "DD-PBE0": 2.2, "HISS": 1.7, "HSE06, relaxed": 2.4}, "range_in_decades": 0.8}}, "notes": ["Its rates count the other saddle given too, while the barrier and the prefactor beside them are those of r²SCAN's highest alone. A height over it is from single points at both saddles, as the search left them, with spin tested only at a narrow gap. Relaxed HSE06 takes HSE06's."]}], "barriers_of_the_other_hops_that_were_found,_in_r²SCAN_at_the_lower_cutoff_eV": [1.69, 1.73, 1.85, 2.39]}, {"charge": "0", "start": {"it_is": "a peroxide ion", "bonds": ["O–O at 1.452 Å"], "its_anions": [{"atom": "O", "its_metals_(and_how_many_O_each_has)": "Ga at 1.95 Å (5 O), Ga at 1.98 Å (6 O)", "Bader_charge_e": -0.71}, {"atom": "O", "its_metals_(and_how_many_O_each_has)": "Ga at 1.92 Å (5 O), In at 2.58 Å (6 O)", "Bader_charge_e": -0.69}]}, "other_charges'_lowest_forms,_with_electrons_at_the_conduction_edge": {"−1": {"away_Å": 5.8, "over_this_start,_with_that_move_but_no_barrier_eV": {"r²SCAN": -1.36, "HSE06": -1.38, "DD-PBE0": -1.88, "HISS": -1.81, "HSE06, relaxed": -1.4}}, "−2": {"away_Å": 5.9, "over_this_start,_with_that_move_but_no_barrier_eV": {"r²SCAN": -2.74, "HSE06": -3.12, "DD-PBE0": -4.12, "HISS": -4.01, "HSE06, relaxed": -3.19}}}, "search": "36 relaxations at neighbouring places, 25 NEBs and 32 saddles, some of which may be the same", "hops": [{"hop": "the O–O bond passes to another pair of O", "saddles_on_the_way": 3, "film's_change": {"furthest_move": "O by 2.27 Å", "move_over_0.5_Å": "4 O and 1 Ga", "bonds_broken": "1 In–O and 3 Ga–O", "bonds_made": "2 In–O and 3 Ga–O"}, "saddle": {"its_unstable_mode_moves_most": "O", "bonds": ["O–O at 1.842 Å", "O–O at 1.899 Å"], "its_anions": [{"atom": "O", "its_metals_(and_how_many_O_each_has)": "Ga at 1.85 Å (5 O), Ga at 1.95 Å (6 O), Ga at 2.32 Å (5 O)", "Bader_charge_e": -1.02}, {"atom": "O", "its_metals_(and_how_many_O_each_has)": "Ga at 1.94 Å (6 O), In at 2.09 Å (7 O), In at 2.25 Å (6 O)", "Bader_charge_e": -1.05}, {"atom": "O", "its_metals_(and_how_many_O_each_has)": "Ga at 1.84 Å (5 O), In at 2.41 Å (7 O)", "Bader_charge_e": -0.68}], "moving_O's_metals": "Ga at 1.84 Å (5 O), In at 2.41 Å (7 O)", "atoms_within_3.5_Å_of_the_moving_O_xyz": "O 0.00 0.00 0.00; Ga 0.48 0.16 1.77; O -1.60 -0.31 0.86; O 1.63 0.47 -0.85; In 0.83 -1.12 -1.96; O -1.06 2.49 0.08; In 0.50 2.36 -1.28; O 1.43 -2.42 -0.39; Ga -2.41 -1.55 -0.25; Ga -2.07 1.51 1.39; O -1.67 -1.19 -2.14; O -0.52 1.41 2.63; O 2.31 0.72 1.89; O -0.03 0.84 -2.95; O -1.26 -2.95 -0.10; O 0.93 -1.25 2.85; Ga 3.26 1.07 0.01; Ga -1.87 0.49 -2.91", "imaginary_wavenumber_cm⁻¹": 272}, "end": {"it_is": "a peroxide ion", "bonds": ["O–O at 1.469 Å"], "its_anions": [{"atom": "O", "its_metals_(and_how_many_O_each_has)": "Ga at 1.91 Å (5 O), In at 2.30 Å (6 O), In at 2.45 Å (7 O)", "Bader_charge_e": -0.72}, {"atom": "O", "its_metals_(and_how_many_O_each_has)": "Ga at 1.93 Å (6 O), In at 2.12 Å (7 O)", "Bader_charge_e": -0.72}]}, "end_over_the_start_eV": {"r²SCAN": 0.32, "HSE06": 0.36, "DD-PBE0": 0.36, "HISS": 0.34, "HSE06, relaxed": 0.35}, "barrier_eV": {"r²SCAN": 1.04, "HSE06": 1.43, "DD-PBE0": 1.53, "HISS": 1.73, "HSE06, relaxed": 1.42}, "barrier's_range_across_methods": {"eV": 0.68, "percent_of_their_mean": 48}, "zero-point_change_eV": -0.03, "rates": {"100 °C": {"prefactor_THz": 3.0, "log10_of_the_rate_per_second": {"r²SCAN": -1.6, "HSE06": -6.8, "DD-PBE0": -8.2, "HISS": -10.8, "HSE06, relaxed": -6.8}, "range_in_decades": 9.2}, "250 °C": {"prefactor_THz": 2.6, "log10_of_the_rate_per_second": {"r²SCAN": 2.4, "HSE06": -1.4, "DD-PBE0": -2.3, "HISS": -4.2, "HSE06, relaxed": -1.3}, "range_in_decades": 6.6}, "400 °C": {"prefactor_THz": 2.4, "log10_of_the_rate_per_second": {"r²SCAN": 4.6, "HSE06": 1.7, "DD-PBE0": 0.9, "HISS": -0.5, "HSE06, relaxed": 1.7}, "range_in_decades": 5.1}}}], "barriers_of_the_other_hops_that_were_found,_in_r²SCAN_at_the_lower_cutoff_eV": [1.06, 1.41, 1.89, 2.34, 2.72], "notes": ["In r²SCAN, HSE06, DD-PBE0, HISS and relaxed HSE06, another charge's lowest form lies under the top of every hop that was found, so it may sooner change its charge in a film that has free electrons. Doing so in place may take more."]}], "note_on_the_runs": "A run of rough relaxations has up to four, with the time of all and the steps of the longest.", "run_times": ["rough r²SCAN relaxations of a search, in our DFT code, 15 runs (181 atoms): 370 to 1,828 s each on 4 vCPUs (AMD EPYC, Intel Xeon).", "rough r²SCAN bands, with their saddles and descents, in our DFT code, 47 runs (181 atoms): 169 to 4,482 s each on 4 vCPUs (AMD EPYC, AMD EPYC 9755, Intel Xeon).", "r²SCAN saddle search and single point, in our DFT code, 3 runs (181 atoms): 313 to 613 s each on 8 vCPUs (AMD EPYC 9755).", "single points in HSE06, DD-PBE0, HISS, with the search for lower states, in our DFT code, 6 runs (181 atoms): 38 to 40 s each on one H100.", "HSE06 saddle search and single point, in our DFT code, 3 runs (181 atoms): 31 to 37 s each on one H100.", "r²SCAN relaxation and single point, in our DFT code, 3 runs (181 atoms): 258 to 336 s each on 8 vCPUs (AMD EPYC 9755).", "HSE06 relaxation and single point, in our DFT code, 3 runs (181 atoms): 22 to 29 s each on one H100.", "the whole cell's rough r²SCAN force constants, by finite differences, in our DFT code, 6 runs (181 atoms): 201 to 224 s each on one H100.", "single points in r²SCAN, HSE06, DD-PBE0, HISS, with the search for lower states, in our DFT code, 2 runs (181 atoms): 58 to 60 s each on one H100."]}